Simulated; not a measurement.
{"series": "On ScF₃(100) at its sixfold site, one Sc atom takes 2 of a neutral base", "what_changes": "the ligand", "about": "These values are gathered from the members' own records, and the series may have further members that aren't given here. A pair of members is compared in the methods that have both. The methods disagree on it if two put it in opposite orders, each by more than any stated margin, and it's otherwise too close to tell if one is within that margin. Signs are counted likewise. A percentage is null where the mean size is within the margin. Agreement between methods doesn't show that they're right.", "quantities": [{"quantity": "the energy to take up the last ligand, in eV", "methods_and_checks": ["A model of a step in thermal atomic layer etching. Materials and reagents are varied systematically, so this pair needn't be a known or workable etch. Each value is the energy of its equation's right side less the left, so a large positive one is a very unfavourable step. What isn't in square brackets is a gas. Each gas is the one written molecule, though some would condense or form dimers, as those of Al and Ga do strongly. Plane-wave PAW DFT, with no zero-point terms. Learned potentials proposed the structures, r²SCAN+rVV10 converged them, and any other method is a single point on those. RPBE has no dispersion term, so can put a state that dispersion binds, as it does a large adsorbed molecule, far too high. This sort of step hasn't been checked against measurements on surfaces. With two or more ligands on the atom, one search alone can miss a far lower form. "], "members": [{"member": "CO", "note": "No reliable value was found."}, {"member": "NH₃", "note": "[Sc with 1 NH₃] + NH₃ → [Sc with 2 NH₃]. With 1 NH₃, 1 of the surface's own F has gone to a new site, and that state's energy includes this, on which the methods can differ much. With 2 NH₃, 1 of the surface's own F has gone to a new site, and that state's energy includes this, on which the methods can differ much. By a learned potential, the surface with 2 NH₃ on its Sc atom is metastable by about 1.2 eV. Its own record lists a doubt.", "r²SCAN+rVV10": -0.67, "HSE06-D3(BJ)": -0.32, "rev-vdW-DF2": -0.38, "RPBE": 0.56, "ωB97M-V": -0.57}, {"member": "PMe₃", "note": "[Sc with 1 PMe₃] + PMe₃ → [Sc with 2 PMe₃]. With 1 PMe₃, 1 of the surface's own F has gone to a new site, and that state's energy includes this, on which the methods can differ much. With 2 PMe₃, 1 of the surface's own F has gone to a new site, and that state's energy includes this, on which the methods can differ much. PMe₃ is trimethylphosphine. By a learned potential, the surface with 2 PMe₃ on its Sc atom is metastable by about 1.3 eV. Its own record lists a doubt.", "r²SCAN+rVV10": -0.54, "HSE06-D3(BJ)": -0.47, "rev-vdW-DF2": -0.27, "RPBE": 1.04, "ωB97M-V": -0.49}, {"member": "py", "note": "[Sc with 1 py] + pyridine → [Sc with 2 py]. With 1 py, 1 of the surface's own F has gone to a new site, and that state's energy includes this, on which the methods can differ much. With 2 py, 1 of the surface's own F has gone to a new site, and that state's energy includes this, on which the methods can differ much. py is pyridine. By a learned potential, the surface with 2 py on its Sc atom is metastable by about 0.6 eV. Its own record lists a doubt.", "r²SCAN+rVV10": -1.29, "HSE06-D3(BJ)": -1.2, "rev-vdW-DF2": -1.04, "RPBE": 0.11, "ωB97M-V": -1.28}], "agreement": {"margin": 0.03, "all methods but RPBE": {"on_each_member's_sign": {"agree": 3, "disagree": 0}, "on_each_pair's_order": {"agree": 2, "disagree": 1}}, "all methods": {"on_each_member's_sign": {"agree": 0, "disagree": 3}, "on_each_pair's_order": {"agree": 2, "disagree": 1}}, "HSE06-D3(BJ) against r²SCAN+rVV10": {"on_each_member's_sign": {"agree": 3, "disagree": 0}, "on_each_pair's_order": {"agree": 2, "disagree": 1}, "mean_difference": 0.17, "mean_absolute_difference_as_percent_of_the_mean_size": 20.4, "mean_absolute_difference_in_changes_between_members_as_percent_of_their_mean_size": 37.3}, "rev-vdW-DF2 against r²SCAN+rVV10": {"on_each_member's_sign": {"agree": 3, "disagree": 0}, "on_each_pair's_order": {"agree": 3, "disagree": 0}, "mean_difference": 0.27, "mean_absolute_difference_as_percent_of_the_mean_size": 32.4, "mean_absolute_difference_in_changes_between_members_as_percent_of_their_mean_size": 5.3}, "ωB97M-V against r²SCAN+rVV10": {"on_each_member's_sign": {"agree": 3, "disagree": 0}, "on_each_pair's_order": {"agree": 3, "disagree": 0}, "mean_difference": 0.0533, "mean_absolute_difference_as_percent_of_the_mean_size": 6.4, "mean_absolute_difference_in_changes_between_members_as_percent_of_their_mean_size": 12.0}, "RPBE against r²SCAN+rVV10": {"on_each_member's_sign": {"agree": 0, "disagree": 3}, "on_each_pair's_order": {"agree": 3, "disagree": 0}, "mean_difference": 1.4, "mean_absolute_difference_as_percent_of_the_mean_size": 168.4, "mean_absolute_difference_in_changes_between_members_as_percent_of_their_mean_size": 46.7}}}, {"quantity": "the energy for the atom to leave with its ligands, in eV", "methods_and_checks": ["A model of a step in thermal atomic layer etching. Materials and reagents are varied systematically, so this pair needn't be a known or workable etch. Each value is the energy of its equation's right side less the left, so a large positive one is a very unfavourable step. What isn't in square brackets is a gas. Each gas is the one written molecule, though some would condense or form dimers, as those of Al and Ga do strongly. Plane-wave PAW DFT, with no zero-point terms. Learned potentials proposed the structures, r²SCAN+rVV10 converged them, and any other method is a single point on those. RPBE has no dispersion term, so can put a state that dispersion binds, as it does a large adsorbed molecule, far too high. This sort of step hasn't been checked against measurements on surfaces. With two or more ligands on the atom, one search alone can miss a far lower form. "], "members": [{"member": "CO", "note": "[Sc with 2 CO] → [vacancy] + ScF₃(CO)₂. With 2 CO, 1 of the surface's own F has gone to a new site, and that state's energy includes this, on which the methods can differ much. By a learned potential, the surface with 2 CO on its Sc atom is metastable by about 1.1 eV. Its own record lists a doubt.", "r²SCAN+rVV10": 3.62, "HSE06-D3(BJ)": 3.54, "rev-vdW-DF2": 2.9, "RPBE": 1.31, "ωB97M-V": 3.58}, {"member": "NH₃", "note": "[Sc with 2 NH₃] → [vacancy] + ScF₃(NH₃)₂. With 2 NH₃, 1 of the surface's own F has gone to a new site, and that state's energy includes this, on which the methods can differ much. By a learned potential, the surface with 2 NH₃ on its Sc atom is metastable by about 1.2 eV. Its own record lists a doubt.", "r²SCAN+rVV10": 3.98, "HSE06-D3(BJ)": 4.16, "rev-vdW-DF2": 3.53, "RPBE": 2.46, "ωB97M-V": 3.93}, {"member": "PMe₃", "note": "[Sc with 2 PMe₃] → [vacancy] + ScF₃(PMe₃)₂. With 2 PMe₃, 1 of the surface's own F has gone to a new site, and that state's energy includes this, on which the methods can differ much. By a learned potential, the surface with 2 PMe₃ on its Sc atom is metastable by about 1.3 eV. Its own record lists a doubt.", "r²SCAN+rVV10": 4.12, "HSE06-D3(BJ)": 4.62, "rev-vdW-DF2": 3.68, "RPBE": 2.07, "ωB97M-V": 4.16}, {"member": "py", "note": "[Sc with 2 py] → [vacancy] + ScF₃(py)₂. With 2 py, 1 of the surface's own F has gone to a new site, and that state's energy includes this, on which the methods can differ much. By a learned potential, the surface with 2 py on its Sc atom is metastable by about 0.6 eV. Its own record lists a doubt.", "r²SCAN+rVV10": 4.61, "HSE06-D3(BJ)": 5.03, "rev-vdW-DF2": 4.11, "RPBE": 2.4, "ωB97M-V": 4.67}], "agreement": {"margin": 0.03, "all methods but RPBE": {"on_each_member's_sign": {"agree": 4, "disagree": 0}, "on_each_pair's_order": {"agree": 6, "disagree": 0}}, "all methods": {"on_each_member's_sign": {"agree": 4, "disagree": 0}, "on_each_pair's_order": {"agree": 4, "disagree": 2}}, "HSE06-D3(BJ) against r²SCAN+rVV10": {"on_each_member's_sign": {"agree": 4, "disagree": 0}, "on_each_pair's_order": {"agree": 6, "disagree": 0}, "mean_difference": 0.255, "mean_absolute_difference_as_percent_of_the_mean_size": 7.2, "mean_absolute_difference_in_changes_between_members_as_percent_of_their_mean_size": 63.7}, "rev-vdW-DF2 against r²SCAN+rVV10": {"on_each_member's_sign": {"agree": 4, "disagree": 0}, "on_each_pair's_order": {"agree": 6, "disagree": 0}, "mean_difference": -0.528, "mean_absolute_difference_as_percent_of_the_mean_size": 12.9, "mean_absolute_difference_in_changes_between_members_as_percent_of_their_mean_size": 28.6}, "ωB97M-V against r²SCAN+rVV10": {"on_each_member's_sign": {"agree": 4, "disagree": 0}, "on_each_pair's_order": {"agree": 6, "disagree": 0}, "mean_difference": 0.0025, "mean_absolute_difference_as_percent_of_the_mean_size": 1.2, "mean_absolute_difference_in_changes_between_members_as_percent_of_their_mean_size": 13.2}, "RPBE against r²SCAN+rVV10": {"on_each_member's_sign": {"agree": 4, "disagree": 0}, "on_each_pair's_order": {"agree": 4, "disagree": 2}, "mean_difference": -2.02, "mean_absolute_difference_as_percent_of_the_mean_size": 49.5, "mean_absolute_difference_in_changes_between_members_as_percent_of_their_mean_size": 81.4}}}, {"quantity": "the energy of the whole removal from this site, in eV", "methods_and_checks": ["A model of a step in thermal atomic layer etching. Materials and reagents are varied systematically, so this pair needn't be a known or workable etch. Each value is the energy of its equation's right side less the left, so a large positive one is a very unfavourable step. What isn't in square brackets is a gas. Each gas is the one written molecule, though some would condense or form dimers, as those of Al and Ga do strongly. Plane-wave PAW DFT, with no zero-point terms. Learned potentials proposed the structures, r²SCAN+rVV10 converged them, and any other method is a single point on those. RPBE has no dispersion term, so can put a state that dispersion binds, as it does a large adsorbed molecule, far too high. This sort of step hasn't been checked against measurements on surfaces. With two or more ligands on the atom, one search alone can miss a far lower form. "], "members": [{"member": "CO", "note": "[surface] + 2 CO → [vacancy] + ScF₃(CO)₂. Its own record lists a doubt.", "r²SCAN+rVV10": 3.44, "HSE06-D3(BJ)": 4.03, "rev-vdW-DF2": 3.31, "RPBE": 3.46, "ωB97M-V": 3.57}, {"member": "NH₃", "note": "[surface] + 2 NH₃ → [vacancy] + ScF₃(NH₃)₂. Its own record lists a doubt.", "r²SCAN+rVV10": 1.98, "HSE06-D3(BJ)": 2.57, "rev-vdW-DF2": 1.96, "RPBE": 2.24, "ωB97M-V": 2.04}, {"member": "PMe₃", "note": "[surface] + 2 PMe₃ → [vacancy] + ScF₃(PMe₃)₂. Its own record lists a doubt.", "r²SCAN+rVV10": 2.34, "HSE06-D3(BJ)": 2.84, "rev-vdW-DF2": 2.32, "RPBE": 2.65, "ωB97M-V": 2.48}, {"member": "py", "note": "[surface] + 2 pyridine → [vacancy] + ScF₃(py)₂. Its own record lists a doubt.", "r²SCAN+rVV10": 1.85, "HSE06-D3(BJ)": 2.46, "rev-vdW-DF2": 1.84, "RPBE": 2.33, "ωB97M-V": 1.91}], "agreement": {"margin": 0.03, "all methods but RPBE": {"on_each_member's_sign": {"agree": 4, "disagree": 0}, "on_each_pair's_order": {"agree": 6, "disagree": 0}}, "all methods": {"on_each_member's_sign": {"agree": 4, "disagree": 0}, "on_each_pair's_order": {"agree": 5, "disagree": 1}}, "HSE06-D3(BJ) against r²SCAN+rVV10": {"on_each_member's_sign": {"agree": 4, "disagree": 0}, "on_each_pair's_order": {"agree": 6, "disagree": 0}, "mean_difference": 0.573, "mean_absolute_difference_as_percent_of_the_mean_size": 23.8, "mean_absolute_difference_in_changes_between_members_as_percent_of_their_mean_size": 6.4}, "rev-vdW-DF2 against r²SCAN+rVV10": {"on_each_member's_sign": {"agree": 4, "disagree": 0}, "on_each_pair's_order": {"agree": 6, "disagree": 0}, "mean_difference": -0.045, "mean_absolute_difference_as_percent_of_the_mean_size": 1.9, "mean_absolute_difference_in_changes_between_members_as_percent_of_their_mean_size": 7.0}, "ωB97M-V against r²SCAN+rVV10": {"on_each_member's_sign": {"agree": 4, "disagree": 0}, "on_each_pair's_order": {"agree": 6, "disagree": 0}, "mean_difference": 0.0975, "mean_absolute_difference_as_percent_of_the_mean_size": 4.1, "mean_absolute_difference_in_changes_between_members_as_percent_of_their_mean_size": 6.0}, "RPBE against r²SCAN+rVV10": {"on_each_member's_sign": {"agree": 4, "disagree": 0}, "on_each_pair's_order": {"agree": 5, "disagree": 1}, "mean_difference": 0.268, "mean_absolute_difference_as_percent_of_the_mean_size": 11.1, "mean_absolute_difference_in_changes_between_members_as_percent_of_their_mean_size": 27.9}}}, {"quantity": "the energy of the whole removal from the bulk crystal, in eV", "methods_and_checks": ["A model of a step in thermal atomic layer etching. Materials and reagents are varied systematically, so this pair needn't be a known or workable etch. Each value is the energy of its equation's right side less the left, so a large positive one is a very unfavourable step. What isn't in square brackets is a gas. Each gas is the one written molecule, though some would condense or form dimers, as those of Al and Ga do strongly. Plane-wave PAW DFT, with no zero-point terms. Learned potentials proposed the structures, r²SCAN+rVV10 converged them, and any other method is a single point on those. RPBE has no dispersion term, so can put a state that dispersion binds, as it does a large adsorbed molecule, far too high. This sort of step hasn't been checked against measurements on surfaces. With two or more ligands on the atom, one search alone can miss a far lower form. "], "members": [{"member": "CO", "note": "[Sc's share of the crystal] + 2 CO → ScF₃(CO)₂. Its own record lists a doubt.", "r²SCAN+rVV10": 2.63, "HSE06-D3(BJ)": 2.65, "rev-vdW-DF2": 2.24, "RPBE": 1.74, "ωB97M-V": 2.77}, {"member": "NH₃", "note": "[Sc's share of the crystal] + 2 NH₃ → ScF₃(NH₃)₂. Its own record lists a doubt.", "r²SCAN+rVV10": 1.17, "HSE06-D3(BJ)": 1.19, "rev-vdW-DF2": 0.88, "RPBE": 0.52, "ωB97M-V": 1.23}, {"member": "PMe₃", "note": "[Sc's share of the crystal] + 2 PMe₃ → ScF₃(PMe₃)₂. Its own record lists a doubt.", "r²SCAN+rVV10": 1.53, "HSE06-D3(BJ)": 1.46, "rev-vdW-DF2": 1.25, "RPBE": 0.93, "ωB97M-V": 1.68}, {"member": "py", "note": "[Sc's share of the crystal] + 2 pyridine → ScF₃(py)₂. Its own record lists a doubt.", "r²SCAN+rVV10": 1.04, "HSE06-D3(BJ)": 1.08, "rev-vdW-DF2": 0.77, "RPBE": 0.61, "ωB97M-V": 1.1}], "agreement": {"margin": 0.03, "all methods but RPBE": {"on_each_member's_sign": {"agree": 4, "disagree": 0}, "on_each_pair's_order": {"agree": 6, "disagree": 0}}, "all methods": {"on_each_member's_sign": {"agree": 4, "disagree": 0}, "on_each_pair's_order": {"agree": 5, "disagree": 1}}, "HSE06-D3(BJ) against r²SCAN+rVV10": {"on_each_member's_sign": {"agree": 4, "disagree": 0}, "on_each_pair's_order": {"agree": 6, "disagree": 0}, "mean_difference": 0.0025, "mean_absolute_difference_as_percent_of_the_mean_size": 2.4, "mean_absolute_difference_in_changes_between_members_as_percent_of_their_mean_size": 6.4}, "rev-vdW-DF2 against r²SCAN+rVV10": {"on_each_member's_sign": {"agree": 4, "disagree": 0}, "on_each_pair's_order": {"agree": 6, "disagree": 0}, "mean_difference": -0.307, "mean_absolute_difference_as_percent_of_the_mean_size": 19.3, "mean_absolute_difference_in_changes_between_members_as_percent_of_their_mean_size": 7.2}, "ωB97M-V against r²SCAN+rVV10": {"on_each_member's_sign": {"agree": 4, "disagree": 0}, "on_each_pair's_order": {"agree": 6, "disagree": 0}, "mean_difference": 0.103, "mean_absolute_difference_as_percent_of_the_mean_size": 6.4, "mean_absolute_difference_in_changes_between_members_as_percent_of_their_mean_size": 6.8}, "RPBE against r²SCAN+rVV10": {"on_each_member's_sign": {"agree": 4, "disagree": 0}, "on_each_pair's_order": {"agree": 5, "disagree": 1}, "mean_difference": -0.642, "mean_absolute_difference_as_percent_of_the_mean_size": 40.3, "mean_absolute_difference_in_changes_between_members_as_percent_of_their_mean_size": 27.9}}}]}